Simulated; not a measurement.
{"series": "Selective deposition: Co(CO)₃(NO) [tricarbonyl(nitrosyl)cobalt] on a layer of each inhibitor on bare TiN(100)", "what_changes": "the inhibitor", "about": "These values are gathered from the members' own records, and the series may have further members that aren't given here. A pair of members is compared in the methods that have both. The methods disagree on it if two put it in opposite orders, each by more than any stated margin, and it's otherwise too close to tell if one is within that margin. Signs are counted likewise. A percentage is null where the mean size is within the margin. Agreement between methods doesn't show that they're right.", "quantities": [{"quantity": "the whole precursor's adsorption energy on the full layer, in eV", "methods_and_checks": ["Plane-wave PAW DFT on slabs in the DFT code. Learned potentials proposed the structures, r²SCAN+rVV10 converged them, and any other method is a single point on those. Energies have no zero-point terms. Each member has the fastest of its searched reactions, by transition-state theory at 250 °C and 10 Pa, so the sort can change along the series. A product can fall back until its by-product leaves, or until a further step uses it up, which is assumed to take a second. An H atom that splits off an arriving molecule on a metal is assumed not to return. The layer is one packing in a small periodic cell, on an ideal slab, and a missing molecule repeats in every cell. A real layer has a range of gaps, and boundaries and dirt, and can spread aside to make room. A co-reactant can also change it, as by hydrolysing a silane's remaining ligands. So these numbers don't say whether a real film grows. No barrier in a layer has been checked against a measurement. Forty cases on layers were searched again, from another seed and with twice the effort. In r²SCAN+rVV10, 76 bound states moved by 0.06 eV on average (5% of the binding), and three were lower by 0.2 to 0.9 eV. 126 reactions' tops moved by 0.15 eV (13% of their mean distance from the gas's level): 12 were lower by 0.2 to 1.3 eV, and 14 higher by 0.2 to 1.0. So the fastest rate at 250 °C moved over a hundredfold on 17 of 75 faces. Both searches share their potentials and their rules for sites, and can miss the same path. These are calculated steps on ideal slabs, and no forecast of whether or where a film grows, even where the methods agree. A rule that we built on such steps called 22 of 50 published cases of selective deposition rightly (44%), where always saying “no selectivity” gets 25."], "members": [{"member": "BuSH [butanethiol]", "r²SCAN+rVV10": -0.28, "rev-vdW-DF2": -0.23, "optB88-vdW": -0.36}, {"member": "aniline", "r²SCAN+rVV10": -0.31, "rev-vdW-DF2": -0.24, "optB88-vdW": -0.39}], "agreement": {"margin": 0.1, "all methods": {"on_each_member's_sign": {"agree": 2, "disagree": 0}, "on_each_pair's_order": {"agree": 0, "disagree": 0, "too_close_to_tell": 1}}, "rev-vdW-DF2 against r²SCAN+rVV10": {"on_each_member's_sign": {"agree": 2, "disagree": 0}, "on_each_pair's_order": {"agree": 0, "disagree": 0, "too_close_to_tell": 1}, "mean_difference": 0.06, "mean_absolute_difference_as_percent_of_the_mean_size": 20.3, "mean_absolute_difference_in_changes_between_members_as_percent_of_their_mean_size": null}, "optB88-vdW against r²SCAN+rVV10": {"on_each_member's_sign": {"agree": 2, "disagree": 0}, "on_each_pair's_order": {"agree": 0, "disagree": 0, "too_close_to_tell": 1}, "mean_difference": -0.08, "mean_absolute_difference_as_percent_of_the_mean_size": 27.1, "mean_absolute_difference_in_changes_between_members_as_percent_of_their_mean_size": null}}}, {"quantity": "the energy of the fastest reaction's top on the full layer, from the reactants, in eV", "methods_and_checks": ["Plane-wave PAW DFT on slabs in the DFT code. Learned potentials proposed the structures, r²SCAN+rVV10 converged them, and any other method is a single point on those. Energies have no zero-point terms. Each member has the fastest of its searched reactions, by transition-state theory at 250 °C and 10 Pa, so the sort can change along the series. A product can fall back until its by-product leaves, or until a further step uses it up, which is assumed to take a second. An H atom that splits off an arriving molecule on a metal is assumed not to return. The layer is one packing in a small periodic cell, on an ideal slab, and a missing molecule repeats in every cell. A real layer has a range of gaps, and boundaries and dirt, and can spread aside to make room. A co-reactant can also change it, as by hydrolysing a silane's remaining ligands. So these numbers don't say whether a real film grows. No barrier in a layer has been checked against a measurement. Forty cases on layers were searched again, from another seed and with twice the effort. In r²SCAN+rVV10, 76 bound states moved by 0.06 eV on average (5% of the binding), and three were lower by 0.2 to 0.9 eV. 126 reactions' tops moved by 0.15 eV (13% of their mean distance from the gas's level): 12 were lower by 0.2 to 1.3 eV, and 14 higher by 0.2 to 1.0. So the fastest rate at 250 °C moved over a hundredfold on 17 of 75 faces. Both searches share their potentials and their rules for sites, and can miss the same path. These are calculated steps on ideal slabs, and no forecast of whether or where a film grows, even where the methods agree. A rule that we built on such steps called 22 of 50 published cases of selective deposition rightly (44%), where always saying “no selectivity” gets 25."], "members": [{"member": "BuSH [butanethiol]", "note": "Co(CO)₃(NO) → O* + C₃CoNO₃*. Somewhere on its path inhibitors have moved across the face, with no barrier calculated for that.", "r²SCAN+rVV10": 2.05, "rev-vdW-DF2": 2.71, "optB88-vdW": 2.28}, {"member": "aniline", "note": "Co(CO)₃(NO) → O* + C₃CoNO₃*.", "r²SCAN+rVV10": 1.7, "rev-vdW-DF2": 2.26, "optB88-vdW": 1.81}], "agreement": {"margin": 0.1, "all methods": {"on_each_member's_sign": {"agree": 2, "disagree": 0}, "on_each_pair's_order": {"agree": 1, "disagree": 0}}, "rev-vdW-DF2 against r²SCAN+rVV10": {"on_each_member's_sign": {"agree": 2, "disagree": 0}, "on_each_pair's_order": {"agree": 1, "disagree": 0}, "mean_difference": 0.61, "mean_absolute_difference_as_percent_of_the_mean_size": 32.5, "mean_absolute_difference_in_changes_between_members_as_percent_of_their_mean_size": 28.6}, "optB88-vdW against r²SCAN+rVV10": {"on_each_member's_sign": {"agree": 2, "disagree": 0}, "on_each_pair's_order": {"agree": 1, "disagree": 0}, "mean_difference": 0.17, "mean_absolute_difference_as_percent_of_the_mean_size": 9.1, "mean_absolute_difference_in_changes_between_members_as_percent_of_their_mean_size": 34.3}}}, {"quantity": "the whole precursor's adsorption energy on the layer with one molecule missing, in eV", "methods_and_checks": ["Plane-wave PAW DFT on slabs in the DFT code. Learned potentials proposed the structures, r²SCAN+rVV10 converged them, and any other method is a single point on those. Energies have no zero-point terms. Each member has the fastest of its searched reactions, by transition-state theory at 250 °C and 10 Pa, so the sort can change along the series. A product can fall back until its by-product leaves, or until a further step uses it up, which is assumed to take a second. An H atom that splits off an arriving molecule on a metal is assumed not to return. The layer is one packing in a small periodic cell, on an ideal slab, and a missing molecule repeats in every cell. A real layer has a range of gaps, and boundaries and dirt, and can spread aside to make room. A co-reactant can also change it, as by hydrolysing a silane's remaining ligands. So these numbers don't say whether a real film grows. No barrier in a layer has been checked against a measurement. Forty cases on layers were searched again, from another seed and with twice the effort. In r²SCAN+rVV10, 76 bound states moved by 0.06 eV on average (5% of the binding), and three were lower by 0.2 to 0.9 eV. 126 reactions' tops moved by 0.15 eV (13% of their mean distance from the gas's level): 12 were lower by 0.2 to 1.3 eV, and 14 higher by 0.2 to 1.0. So the fastest rate at 250 °C moved over a hundredfold on 17 of 75 faces. Both searches share their potentials and their rules for sites, and can miss the same path. These are calculated steps on ideal slabs, and no forecast of whether or where a film grows, even where the methods agree. A rule that we built on such steps called 22 of 50 published cases of selective deposition rightly (44%), where always saying “no selectivity” gets 25."], "members": [{"member": "BuSH [butanethiol]", "r²SCAN+rVV10": -0.39, "rev-vdW-DF2": -0.31, "optB88-vdW": -0.5}, {"member": "aniline", "note": "It binds more strongly beyond a barrier to its entry.", "r²SCAN+rVV10": -0.53, "rev-vdW-DF2": -0.36, "optB88-vdW": -0.6}], "agreement": {"margin": 0.1, "all methods": {"on_each_member's_sign": {"agree": 2, "disagree": 0}, "on_each_pair's_order": {"agree": 0, "disagree": 0, "too_close_to_tell": 1}}, "rev-vdW-DF2 against r²SCAN+rVV10": {"on_each_member's_sign": {"agree": 2, "disagree": 0}, "on_each_pair's_order": {"agree": 0, "disagree": 0, "too_close_to_tell": 1}, "mean_difference": 0.125, "mean_absolute_difference_as_percent_of_the_mean_size": 27.2, "mean_absolute_difference_in_changes_between_members_as_percent_of_their_mean_size": 64.3}, "optB88-vdW against r²SCAN+rVV10": {"on_each_member's_sign": {"agree": 2, "disagree": 0}, "on_each_pair's_order": {"agree": 0, "disagree": 0, "too_close_to_tell": 1}, "mean_difference": -0.09, "mean_absolute_difference_as_percent_of_the_mean_size": 19.6, "mean_absolute_difference_in_changes_between_members_as_percent_of_their_mean_size": 28.6}}}, {"quantity": "the energy of the fastest reaction's top on the layer with one molecule missing, from the reactants, in eV", "methods_and_checks": ["Plane-wave PAW DFT on slabs in the DFT code. Learned potentials proposed the structures, r²SCAN+rVV10 converged them, and any other method is a single point on those. Energies have no zero-point terms. Each member has the fastest of its searched reactions, by transition-state theory at 250 °C and 10 Pa, so the sort can change along the series. A product can fall back until its by-product leaves, or until a further step uses it up, which is assumed to take a second. An H atom that splits off an arriving molecule on a metal is assumed not to return. The layer is one packing in a small periodic cell, on an ideal slab, and a missing molecule repeats in every cell. A real layer has a range of gaps, and boundaries and dirt, and can spread aside to make room. A co-reactant can also change it, as by hydrolysing a silane's remaining ligands. So these numbers don't say whether a real film grows. No barrier in a layer has been checked against a measurement. Forty cases on layers were searched again, from another seed and with twice the effort. In r²SCAN+rVV10, 76 bound states moved by 0.06 eV on average (5% of the binding), and three were lower by 0.2 to 0.9 eV. 126 reactions' tops moved by 0.15 eV (13% of their mean distance from the gas's level): 12 were lower by 0.2 to 1.3 eV, and 14 higher by 0.2 to 1.0. So the fastest rate at 250 °C moved over a hundredfold on 17 of 75 faces. Both searches share their potentials and their rules for sites, and can miss the same path. These are calculated steps on ideal slabs, and no forecast of whether or where a film grows, even where the methods agree. A rule that we built on such steps called 22 of 50 published cases of selective deposition rightly (44%), where always saying “no selectivity” gets 25."], "members": [{"member": "BuSH [butanethiol]", "note": "[C₄H₉S]* + Co(CO)₃(NO) → [C₄H₉S]Co(CO)₂(NO)* + CO, where the inhibitor's group is in square brackets. Somewhere on its path other bonds changed too, or an inhibitor was pushed up.", "r²SCAN+rVV10": 0.57, "rev-vdW-DF2": 1.01, "optB88-vdW": 0.64}, {"member": "aniline", "note": "Co(CO)₃(NO) → O* + C₃CoNO₃*. Its top is a constrained structure, and no saddle.", "r²SCAN+rVV10": -0.29, "rev-vdW-DF2": -0.11, "optB88-vdW": -0.46}], "agreement": {"margin": 0.1, "all methods": {"on_each_member's_sign": {"agree": 2, "disagree": 0}, "on_each_pair's_order": {"agree": 1, "disagree": 0}}, "rev-vdW-DF2 against r²SCAN+rVV10": {"on_each_member's_sign": {"agree": 2, "disagree": 0}, "on_each_pair's_order": {"agree": 1, "disagree": 0}, "mean_difference": 0.31, "mean_absolute_difference_as_percent_of_the_mean_size": 72.1, "mean_absolute_difference_in_changes_between_members_as_percent_of_their_mean_size": 30.2}, "optB88-vdW against r²SCAN+rVV10": {"on_each_member's_sign": {"agree": 2, "disagree": 0}, "on_each_pair's_order": {"agree": 1, "disagree": 0}, "mean_difference": -0.05, "mean_absolute_difference_as_percent_of_the_mean_size": 27.9, "mean_absolute_difference_in_changes_between_members_as_percent_of_their_mean_size": 27.9}}}]}